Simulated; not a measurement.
{"series": "Single impacts of an atom at 25 eV on a rearranged form of bare β-Si₃N₄(0001), along the normal, aimed at point 1 of an evenly scattered sequence", "what_changes": "the projectile", "about": "These values are gathered from the members' own records, and the series may have further members that aren't given here. A pair of members is compared in the methods that have both. The methods disagree on it if two put it in opposite orders, each by more than any stated margin, and it's otherwise too close to tell if one is within that margin. Signs are counted likewise. A percentage is null where the mean size is within the margin. Agreement between methods doesn't show that they're right.", "quantities": [{"quantity": "the share of its energy that the projectile takes away, in %", "methods_and_checks": ["Each value is from one trajectory of a neutral atom into a slab at rest, by Born–Oppenheimer dynamics in VASP in the functional that is named. It hasn't been checked against measurements. The periodic cells are small, which can change what leaves and the damage. Such cells were tested against much larger ones with Ar, on a learned potential. Where either cell lost an atom off its top, both lost as many in about 70%. The counts of broken bonds differed by 28% of their mean. Bonds are judged by distance."], "members": [{"member": "H", "note": "In r²SCAN: The H is reflected, and keeps 22.87 eV (91.5% of its energy). Nothing else leaves within 85 fs. No bond is left broken or new.", "r²SCAN": 91.5}, {"member": "He", "note": "In r²SCAN: The He is reflected, and keeps 16.52 eV (66.1% of its energy). Nothing else leaves within 106 fs. No bond is left broken or new. Its own record lists a doubt.", "r²SCAN": 66.1}, {"member": "C", "note": "In r²SCAN: The C stays, and once relaxed lies 1.2 Å above the host's top, bonded to 1 Si and 1 N (1.16 to 1.84 Å). Nothing leaves within 479 fs. Once relaxed, atoms of the slab that have moved by over 1 Å: 3 Si and 1 N (the deepest began 0.9 Å beneath the host's top). The furthest move is 6.48 Å. Bonds between its remaining atoms that are broken: 4 Si–N. New ones: 1 Si–N (1.81 Å). Its own record lists a doubt.", "r²SCAN": 0.0}, {"member": "N", "note": "In r²SCAN: The N stays, and once relaxed lies 1.0 Å above the host's top, bonded to 1 Si and 1 N (1.17 to 2.01 Å). Nothing leaves within 237 fs. Once relaxed, atoms of the slab that have moved by over 1 Å: 1 N (it began 0.5 Å beneath the host's top). The furthest move is 1.53 Å. Bonds between its remaining atoms that are broken: 3 Si–N. New ones: 1 Si–Si (2.55 Å).", "r²SCAN": 0.0}, {"member": "O", "note": "In r²SCAN: The O stays, and once relaxed lies 0.4 Å above the host's top, bonded to 1 Si and 1 N (1.49 to 1.68 Å). Nothing leaves within 225 fs. Once relaxed, atoms of the slab that have moved by over 1 Å: none. The furthest move is 0.38 Å. Bonds between its remaining atoms that are broken: 1 Si–N. New ones: none.", "r²SCAN": 0.0}, {"member": "Ne", "note": "In r²SCAN: The Ne is reflected, and keeps 5.62 eV (22.5% of its energy). Nothing else leaves within 171 fs. No bond is left broken or new.", "r²SCAN": 22.5}, {"member": "Cl", "note": "In r²SCAN: The Cl stays, and once relaxed lies 1.4 Å above the host's top, bonded to 1 Si (2.12 Å). Nothing leaves within 638 fs. Once relaxed, the slab's remaining atoms are within 0.4 Å of their places, and no bond between them is broken or new. Its own record lists a doubt.", "r²SCAN": 0.0}, {"member": "Ar", "note": "In r²SCAN: The Ar is reflected, and keeps 4.25 eV (17.0% of its energy). Nothing else leaves within 208 fs. No bond is left broken or new.", "r²SCAN": 17.0}, {"member": "Br", "note": "In r²SCAN: The Br stays, and once relaxed lies 1.9 Å above the host's top, bonded to 1 Si (2.16 Å). Nothing leaves within 609 fs. Once relaxed, atoms of the slab that have moved by over 1 Å: 1 Si (it began 0.7 Å beneath the host's top). The furthest move is 1.16 Å. Bonds between its remaining atoms that are broken: 1 Si–N. New ones: none. Its own record lists a doubt.", "r²SCAN": 0.0}]}, {"quantity": "the projectile's greatest depth beneath the host's highest atom, in Å", "methods_and_checks": ["Each value is from one trajectory of a neutral atom into a slab at rest, by Born–Oppenheimer dynamics in VASP in the functional that is named. It hasn't been checked against measurements."], "members": [{"member": "H", "r²SCAN": 1.46}, {"member": "He", "note": "Its own record lists a doubt.", "r²SCAN": 1.41}, {"member": "C", "note": "Its own record lists a doubt.", "r²SCAN": 0.89}, {"member": "N", "r²SCAN": 0.94}, {"member": "O", "r²SCAN": 0.96}, {"member": "Ne", "r²SCAN": 1.04}, {"member": "Cl", "note": "Its own record lists a doubt.", "r²SCAN": 0.71}, {"member": "Ar", "r²SCAN": 0.75}, {"member": "Br", "note": "Its own record lists a doubt.", "r²SCAN": 0.88}]}, {"quantity": "the greatest kinetic energy of any of the slab's atoms, in eV", "methods_and_checks": ["Each value is from one trajectory of a neutral atom into a slab at rest, by Born–Oppenheimer dynamics in VASP in the functional that is named. It hasn't been checked against measurements."], "members": [{"member": "H", "r²SCAN": 1.4}, {"member": "He", "note": "Its own record lists a doubt.", "r²SCAN": 3.48}, {"member": "C", "note": "Its own record lists a doubt.", "r²SCAN": 13.4}, {"member": "N", "r²SCAN": 11.96}, {"member": "O", "r²SCAN": 13.53}, {"member": "Ne", "r²SCAN": 6.03}, {"member": "Cl", "note": "Its own record lists a doubt.", "r²SCAN": 9.02}, {"member": "Ar", "r²SCAN": 4.64}, {"member": "Br", "note": "Its own record lists a doubt.", "r²SCAN": 5.94}]}, {"quantity": "the potential energy at the step with the greatest force on the projectile, in eV", "methods_and_checks": ["Single points in VASP on structures from one r²SCAN trajectory for each member, counted from the slab at rest and the projectile far away. All the methods share those structures, and what an impact leaves is partly chance, so their agreement doesn't make a jump between members a trend. No such energy has been checked against a measurement."], "members": [{"member": "H", "r²SCAN": 16.57, "r²SCAN+rVV10": 16.55, "PBEsol": 16.39, "RPBE": 16.75, "HSE06": 16.81}, {"member": "He", "note": "Its own record lists a doubt.", "r²SCAN": 16.33, "r²SCAN+rVV10": 16.3, "PBEsol": 16.24, "RPBE": 16.91}, {"member": "C", "note": "Its own record lists a doubt.", "r²SCAN": 16.37, "r²SCAN+rVV10": 16.25, "PBEsol": 15.15, "RPBE": 16.44}, {"member": "N", "r²SCAN": 16.04, "r²SCAN+rVV10": 15.94, "PBEsol": 14.96, "RPBE": 16.19}, {"member": "O", "r²SCAN": 16.22, "r²SCAN+rVV10": 16.12, "PBEsol": 15.3, "RPBE": 16.75}, {"member": "Ne", "r²SCAN": 15.2, "r²SCAN+rVV10": 15.09, "PBEsol": 15.0, "RPBE": 16.16}, {"member": "Cl", "note": "Its own record lists a doubt.", "r²SCAN": 13.72, "r²SCAN+rVV10": 13.53, "PBEsol": 12.87, "RPBE": 14.37}, {"member": "Ar", "r²SCAN": 14.28, "r²SCAN+rVV10": 14.08, "PBEsol": 13.58, "RPBE": 15.0, "HSE06": 14.27}, {"member": "Br", "note": "Its own record lists a doubt.", "r²SCAN": 10.3, "r²SCAN+rVV10": 10.08, "PBEsol": 9.5, "RPBE": 11.02}], "agreement": {"margin": 0.2, "all methods": {"on_each_member's_sign": {"agree": 9, "disagree": 0}, "on_each_pair's_order": {"agree": 26, "disagree": 0, "too_close_to_tell": 10}}, "r²SCAN+rVV10 against r²SCAN": {"on_each_member's_sign": {"agree": 9, "disagree": 0}, "on_each_pair's_order": {"agree": 31, "disagree": 0, "too_close_to_tell": 5}, "mean_difference": -0.121, "mean_absolute_difference_as_percent_of_the_mean_size": 0.8, "mean_absolute_difference_in_changes_between_members_as_percent_of_their_mean_size": 4.0}, "PBEsol against r²SCAN": {"on_each_member's_sign": {"agree": 9, "disagree": 0}, "on_each_pair's_order": {"agree": 27, "disagree": 0, "too_close_to_tell": 9}, "mean_difference": -0.671, "mean_absolute_difference_as_percent_of_the_mean_size": 4.5, "mean_absolute_difference_in_changes_between_members_as_percent_of_their_mean_size": 23.1}, "RPBE against r²SCAN": {"on_each_member's_sign": {"agree": 9, "disagree": 0}, "on_each_pair's_order": {"agree": 28, "disagree": 0, "too_close_to_tell": 8}, "mean_difference": 0.507, "mean_absolute_difference_as_percent_of_the_mean_size": 3.4, "mean_absolute_difference_in_changes_between_members_as_percent_of_their_mean_size": 17.0}, "HSE06 against r²SCAN": {"on_each_member's_sign": {"agree": 2, "disagree": 0}, "on_each_pair's_order": {"agree": 1, "disagree": 0}, "mean_difference": 0.115, "mean_absolute_difference_as_percent_of_the_mean_size": 0.8, "mean_absolute_difference_in_changes_between_members_as_percent_of_their_mean_size": 10.9}}}, {"quantity": "the lasting energy of the relaxed slab and of all that left it, in eV", "methods_and_checks": ["Single points in VASP on structures from one r²SCAN trajectory for each member, counted from the slab at rest and the projectile far away. All the methods share those structures, and what an impact leaves is partly chance, so their agreement doesn't make a jump between members a trend. No such energy has been checked against a measurement. The periodic cells are small, which can change what leaves and the damage. Such cells were tested against much larger ones with Ar, on a learned potential. Where either cell lost an atom off its top, both lost as many in about 70%. The counts of broken bonds differed by 28% of their mean. Bonds are judged by distance."], "members": [{"member": "H", "note": "No bond is left broken or new."}, {"member": "He", "note": "No bond is left broken or new. Its own record lists a doubt."}, {"member": "C", "note": "Its own record lists a doubt.", "r²SCAN": -5.96, "r²SCAN+rVV10": -5.94, "PBEsol": -5.72, "RPBE": -5.74}, {"member": "N", "r²SCAN": -1.26, "r²SCAN+rVV10": -1.31, "PBEsol": -2.02, "RPBE": -1.77}, {"member": "O", "r²SCAN": -4.31, "r²SCAN+rVV10": -4.41, "PBEsol": -4.94, "RPBE": -4.05}, {"member": "Ne", "note": "No bond is left broken or new."}, {"member": "Cl", "note": "Its own record lists a doubt.", "r²SCAN": -1.7, "r²SCAN+rVV10": -1.81, "PBEsol": -1.88, "RPBE": -1.45}, {"member": "Ar", "note": "No bond is left broken or new."}, {"member": "Br", "note": "Its own record lists a doubt.", "r²SCAN": -1.83, "r²SCAN+rVV10": -1.9, "PBEsol": -1.75, "RPBE": -1.57}], "agreement": {"margin": 0.3, "all methods": {"on_each_member's_sign": {"agree": 5, "disagree": 0}, "on_each_pair's_order": {"agree": 7, "disagree": 1, "too_close_to_tell": 2}}, "r²SCAN+rVV10 against r²SCAN": {"on_each_member's_sign": {"agree": 5, "disagree": 0}, "on_each_pair's_order": {"agree": 9, "disagree": 0, "too_close_to_tell": 1}, "mean_difference": -0.062, "mean_absolute_difference_as_percent_of_the_mean_size": 2.3, "mean_absolute_difference_in_changes_between_members_as_percent_of_their_mean_size": 2.6}, "PBEsol against r²SCAN": {"on_each_member's_sign": {"agree": 5, "disagree": 0}, "on_each_pair's_order": {"agree": 7, "disagree": 0, "too_close_to_tell": 3}, "mean_difference": -0.25, "mean_absolute_difference_as_percent_of_the_mean_size": 12.5, "mean_absolute_difference_in_changes_between_members_as_percent_of_their_mean_size": 22.6}, "RPBE against r²SCAN": {"on_each_member's_sign": {"agree": 5, "disagree": 0}, "on_each_pair's_order": {"agree": 7, "disagree": 1, "too_close_to_tell": 2}, "mean_difference": 0.096, "mean_absolute_difference_as_percent_of_the_mean_size": 10.0, "mean_absolute_difference_in_changes_between_members_as_percent_of_their_mean_size": 13.2}}}]}